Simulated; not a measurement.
{"series": "Adsorption of the compounds SiX4 on aminated monoclinic HfO₂(001), with 3.8 bridging NH₂ and 3.8 bridging OH per nm²", "what_changes": "the ligands", "about": "These values are gathered from the members' own records, and the series may have further members that aren't given here. A pair of members is compared in the methods that have both. The methods disagree on it if two put it in opposite orders, each by more than any stated margin, and it's otherwise too close to tell if one is within that margin. Signs are counted likewise. A percentage is null where the mean size is within the margin. Agreement between methods doesn't show that they're right.", "quantities": [{"quantity": "adsorption energy, in eV", "methods_and_checks": ["Plane-wave PAW DFT, with one adsorbate in a periodic slab's cell. A learned potential proposed the poses, r²SCAN+rVV10 relaxed the best, and the other functionals took its lowest structure, which they relaxed again on metals and left as it was elsewhere, so another form may be lower in them. Each value is for the lowest structure found in which the adsorbate stays whole, counted from the clean slab and the free adsorbate, and is negative for binding. A member that reacted in every start, or in effect in its lowest structure, is missing. Reactions weren't searched for and no barrier was calculated, so a member with no remark on a lower product may be only metastable too. Members can also differ in their cell, as each one's coverage shows, and unlike surfaces in their slab's thickness and in how fully they're ended."], "members": [{"member": "SiH4", "note": "0.9 per nm²; H partly bonded to the surface's Hf at 2.64 Å; counted from a metastable form of the clean slab; its class is unchecked against measurements", "r²SCAN+rVV10": -0.34, "rev-vdW-DF2": -0.28, "RPBE-D3": -0.33, "HSE06-D3": -0.42, "ωB97M-V": -0.38}, {"member": "SiF4", "note": "0.9 per nm²; F bonded to the surface's Hf at 2.24 Å, hydrogen-bonded; counted from a metastable form of the clean slab; its class is unchecked against measurements", "r²SCAN+rVV10": -1.31, "rev-vdW-DF2": -0.94, "RPBE-D3": -0.7, "HSE06-D3": -1.28, "ωB97M-V": -1.34}, {"member": "SiCl4", "note": "0.9 per nm²; Si bonded to the surface's O at 1.66 Å, hydrogen-bonded; counted from a metastable form of the clean slab; its class is unchecked against measurements", "r²SCAN+rVV10": -1.37, "rev-vdW-DF2": -1.05, "RPBE-D3": -0.86, "HSE06-D3": -1.6, "ωB97M-V": -1.5}, {"member": "SiMe4", "note": "0.9 per nm²; no bond to the surface; counted from a metastable form of the clean slab; its class is unchecked against measurements", "r²SCAN+rVV10": -0.5, "rev-vdW-DF2": -0.38, "RPBE-D3": -0.53, "HSE06-D3": -0.62, "ωB97M-V": -0.55}, {"member": "Si(OEt)4", "note": "0.9 per nm²; O bonded to the surface's Hf at 2.26 Å, hydrogen-bonded; counted from a metastable form of the clean slab; its class is unchecked against measurements", "r²SCAN+rVV10": -1.46, "rev-vdW-DF2": -1.06, "RPBE-D3": -1.03, "HSE06-D3": -1.58, "ωB97M-V": -1.63}], "agreement": {"margin": 0.05, "all methods": {"on_each_member's_sign": {"agree": 5, "disagree": 0}, "on_each_pair's_order": {"agree": 9, "disagree": 0, "too_close_to_tell": 1}}, "rev-vdW-DF2 against r²SCAN+rVV10": {"on_each_member's_sign": {"agree": 5, "disagree": 0}, "on_each_pair's_order": {"agree": 9, "disagree": 0, "too_close_to_tell": 1}, "mean_difference": 0.254, "mean_absolute_difference_as_percent_of_the_mean_size": 25.5, "mean_absolute_difference_in_changes_between_members_as_percent_of_their_mean_size": 29.9}, "RPBE-D3 against r²SCAN+rVV10": {"on_each_member's_sign": {"agree": 5, "disagree": 0}, "on_each_pair's_order": {"agree": 10, "disagree": 0}, "mean_difference": 0.306, "mean_absolute_difference_as_percent_of_the_mean_size": 31.9, "mean_absolute_difference_in_changes_between_members_as_percent_of_their_mean_size": 57.2}, "HSE06-D3 against r²SCAN+rVV10": {"on_each_member's_sign": {"agree": 5, "disagree": 0}, "on_each_pair's_order": {"agree": 9, "disagree": 0, "too_close_to_tell": 1}, "mean_difference": -0.104, "mean_absolute_difference_as_percent_of_the_mean_size": 11.6, "mean_absolute_difference_in_changes_between_members_as_percent_of_their_mean_size": 18.0}, "ωB97M-V against r²SCAN+rVV10": {"on_each_member's_sign": {"agree": 5, "disagree": 0}, "on_each_pair's_order": {"agree": 10, "disagree": 0}, "mean_difference": -0.084, "mean_absolute_difference_as_percent_of_the_mean_size": 8.4, "mean_absolute_difference_in_changes_between_members_as_percent_of_their_mean_size": 11.9}}}]}